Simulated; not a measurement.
{"material": "Pm-3m Sr₃BiN(110) on Pnma GdGaO₃(100)", "family": "junctions of semiconductors and insulators", "design": {"substrate": "GdGaO3", "film": "Sr3BiN", "fit": 1}, "method": "One abrupt interface between two stoichiometric slabs in vacuum, at 0 K, with the film strained to the substrate. Indices are on the axes of each space group's standard setting. Each crystal was relaxed beforehand in r²SCAN+rVV10 in VASP. The learned potential PET-MAD ranked its faces and endings, and with D3 chose the arrangement, and but for magnetic metals and some other magnets set the film's thinning and inner displacements and each slab's far face, which DFT holds as they are. r²SCAN+rVV10 in our DFT code (PAW, 480 eV, dipole correction) relaxed up to 6 Å on each side of the interface, and the same atoms of each slab alone, for up to three pairs of endings. The values are those of the pair with the highest work of separation less the cost of its two cuts, which is the potential's less what the bare slabs gain in DFT. Band edges are those of the unstrained bulk crystals in HSE06, plus any spin–orbit shift, lined up by the atoms' potentials in each slab's middle, and followed to the interface along any field there. The spin–orbit shifts of Sr₃BiN are HSE06's own, on that build. They're how far the whole zone's edges move, against the mean potential, when the coupling is turned on. The spin–orbit shifts of GdGaO₃ are from r²SCAN in VASP.", "check_against_measurements": {"summary": "The valence offsets were compared with published measurements on 103 pairs, whatever face was measured, and the conduction offsets on 40, many of them derived from measured gaps. They were 0.91 and 0.93 eV off (root mean square). Half of the valence offsets were within 0.38 eV, but 19 missed by over 1 eV, and the worst by 3.9 eV. Sorted afterwards, those with a face that is said to be made neutral by a partly filled plane, or with a warning of a field, did no better than predicting no change, and those with a gap of over 6 eV were about 1.2 eV off. The work and the dipole are unchecked. About a fifth of the library was added after this comparison: most of its magnets, ordered alloys and semimetals, every crystal of over 24 atoms, and those with Pr, Nd or a noble gas.", "properties": {"valence offset": {"bar": "missed, with a mean error in a change of 0.92 eV, against a bar of 0.35 and 1.76 for predicting no change", "least_change_taken_as_resolved": "0.95 eV"}, "conduction offset": {"bar": "missed, with a mean error in a change of 0.70 eV, against a bar of 0.35 and 1.42 for predicting no change", "least_change_taken_as_resolved": "0.95 eV"}}}, "known_limit": "Where our DFT code holds a lanthanide's 4f shell in the core, it uses pslibrary's PAW files with an added f projector. That projector was set by agreement with VASP, so a repeat in VASP isn't wholly independent.", "warnings": ["The 4f electrons of Gd are held in the core, as for a trivalent atom, by pslibrary's PAW files with an added f projector that was set by agreement with VASP.", "Nothing tests how far the two crystals would react in time, or whether this interface could be grown. Other faces, endings or oxygen contents can give very different values."], "caution": "Some of these results are doubtful; see the notes after them.", "substrate": {"formula": "GdGaO3", "space_group": "Pnma", "lattice_lengths_A": [5.528, 7.578, 5.285], "face": "(100)", "cells_in_the_ending": 1, "outer_planes_before_relaxing": "O₂, GdO at 0.8 Å, Ga₂O at 1.2 Å, Gd at 1.5 Å", "on_the_relaxed_bare_face": "each element's outermost atom lies at a depth of 0.0 Å for O, 0.6 Å for Gd and 1.0 Å for Ga", "hse06_gap_eV": 5.82, "r2scan_rvv10_gap_without_spin_orbit_coupling_eV": 4.77, "spin_orbit_coupling_included": true, "bare_ionisation_energy_eV": 7.8, "bare_electron_affinity_eV": 1.98}, "film": {"formula": "Sr3BiN", "space_group": "Pm-3m", "lattice_lengths_A": [5.209, 5.209, 5.209], "face": "(110)", "cells_in_the_ending": 1, "outer_planes_before_relaxing": "Sr, SrBiN at 1.8 Å (the cut goes through a plane of Sr₂, and leaves it partly filled, with Sr)", "on_the_relaxed_bare_face": "each element's outermost atom lies at a depth of 0.0 Å for Sr, 1.4 Å for N and 1.5 Å for Bi", "note": "The lattice lengths are the unstrained crystal's, and the bare levels the strained film's.", "hse06_gap_eV": 0.58, "r2scan_rvv10_gap_without_spin_orbit_coupling_eV": 0.55, "spin_orbit_coupling_included": true, "bare_ionisation_energy_eV": 1.93, "bare_electron_affinity_eV": 1.36}, "fit": "1 cell of Sr₃BiN(110) on 1 of GdGaO₃(100), with [001] along [001], in 40.1 Å² and 100 atoms; the film is strained by +2.9% and +1.5% in the plane and −0.8% along its normal", "values": {"valence_offset_eV": 5.01, "conduction_offset_eV": -0.24, "work_of_separation_J_per_m2": 1.03, "shortest_distance_across_A": 2.52, "interface_dipole_eV": -0.86, "alignment": "straddling (type I), with the lower conduction edge in Sr₃BiN and the higher valence edge in Sr₃BiN"}, "standard_errors": {}, "definitions": {"valence_offset_eV": "The film's valence edge less the substrate's.", "conduction_offset_eV": "The film's conduction edge less the substrate's.", "work_of_separation_J_per_m2": "The energy to part the interface into two relaxed slabs, with the film still strained.", "shortest_distance_across_A": "The shortest distance between an atom of the substrate and one of the film.", "interface_dipole_eV": "How far joining raises the film's levels against the substrate's, from where a common vacuum level puts them."}, "search": ["the learned potential PET-MAD, with D3's dispersion, relaxed 32 placings, and has a work of separation of 1.16 J/m² for this one", "GdGaO₃ ends, before relaxing and in one cell of its face, in O₂, GdO at 0.8 Å, Ga₂O at 1.2 Å, Gd at 1.5 Å", "Sr₃BiN ends, before relaxing and in one cell of its face, in Sr, SrBiN at 1.8 Å (the cut goes through a plane of Sr₂, and leaves it partly filled, with Sr)", "the potential has no spin, and was given Y in place of Gd"], "other_endings": [], "bonding": "shortest distance across 2.52 Å (Sr–O, the film's atom first); contacts within 1.17 times their covalent radii and 0.7 Å of both atoms' shortest: Sr–O 7.5 per nm² at 2.52–2.80 Å, Sr–Ga 2.5 per nm² at 3.02 Å, Bi–Gd 2.5 per nm² at 3.48 Å", "structure": {"cell_A": [[5.285, 0.0, 0.0], [0.0, 7.578, 0.0], [0.0, 0.0, 56.0]], "symbols": "O O Gd O Ga Ga O Gd O O O O Gd O Ga Ga O Gd O O O O Gd O Ga Ga O Gd O O O O Gd O Ga Ga O Gd O O O O Gd O Ga Ga O Gd O O O O Gd O Ga Ga O Gd O O O O Gd O Ga Ga O Gd O O Sr Sr Bi N Sr Sr Sr Bi N Sr Sr Sr Bi N Sr Sr Sr Bi N Sr Sr Sr Bi N Sr Sr Sr Bi N Sr", "substrate_atoms": 70, "positions_from_the_learned_potential_A": [[3.55, 3.64, 7.48], [3.55, 0.15, 7.48], [2.8, 5.69, 8.11], [0.56, 1.9, 8.09], [5.17, 0.13, 8.45], [5.17, 3.66, 8.45], [4.97, 5.68, 8.44], [2.69, 1.9, 8.57], [1.57, 4.18, 9.41], [1.57, 7.18, 9.41], [4.28, 3.39, 10.11], [4.28, 0.39, 10.12], [0.15, 5.68, 10.73], [2.08, 1.9, 10.88], [2.63, 0.02, 11.08], [2.63, 3.77, 11.08], [3.18, 5.68, 11.21], [5.2, 1.89, 11.49], [1.07, 4.2, 12.22], [1.07, 7.16, 12.22], [3.69, 3.4, 12.75], [3.69, 0.39, 12.75], [2.55, 5.68, 13.51], [0.53, 1.89, 13.69], [0.0, 0.0, 13.86], [0.0, 3.79, 13.86], [4.76, 5.68, 14.03], [2.73, 1.89, 14.21], [1.6, 4.18, 14.96], [1.6, 7.19, 14.96], [4.24, 3.4, 15.52], [4.24, 0.39, 15.52], [0.09, 5.68, 16.28], [2.12, 1.89, 16.46], [2.64, 0.0, 16.62], [2.64, 3.79, 16.62], [3.17, 5.68, 16.79], [5.2, 1.89, 16.97], [1.05, 4.18, 17.73], [1.05, 7.19, 17.73], [3.69, 3.4, 18.28], [3.69, 0.39, 18.28], [2.55, 5.68, 19.04], [0.53, 1.89, 19.22], [0.0, 0.0, 19.39], [0.0, 3.79, 19.39], [4.76, 5.68, 19.55], [2.73, 1.89, 19.74], [1.6, 4.18, 20.49], [1.6, 7.19, 20.49], [4.22, 3.37, 21.09], [4.23, 0.39, 21.11], [0.07, 5.71, 21.71], [2.08, 1.88, 22.02], [2.63, 0.0, 22.17], [2.63, 3.79, 22.14], [3.2, 5.69, 22.39], [5.15, 1.86, 22.54], [0.97, 4.19, 23.09], [1.0, 7.15, 23.23], [3.65, 3.39, 23.93], [3.67, 0.41, 23.99], [2.56, 5.75, 24.59], [0.41, 1.9, 24.82], [0.09, 7.5, 24.91], [0.05, 3.91, 24.68], [4.66, 5.68, 25.28], [2.51, 1.97, 25.44], [1.59, 4.09, 25.75], [1.7, 7.36, 25.96], [5.15, 0.78, 48.52], [2.51, 3.03, 47.11], [2.51, 6.79, 47.01], [5.14, 2.63, 47.1], [5.15, 4.92, 45.53], [5.15, 1.09, 45.11], [2.51, 6.64, 43.47], [2.51, 2.85, 43.47], [5.15, 6.64, 43.47], [5.15, 0.96, 41.65], [5.15, 4.75, 41.65], [2.51, 2.85, 39.82], [2.51, 6.64, 39.82], [5.15, 2.85, 39.82], [5.15, 4.75, 37.99], [5.15, 0.96, 37.99], [2.51, 6.64, 36.17], [2.51, 2.85, 36.17], [5.15, 6.64, 36.17], [5.15, 0.96, 34.34], [5.15, 4.75, 34.34], [2.51, 2.81, 32.48], [2.48, 6.71, 32.61], [5.15, 2.88, 32.57], [5.09, 5.01, 30.9], [5.16, 1.13, 30.45], [2.43, 7.02, 28.54], [2.63, 2.9, 28.88], [5.14, 6.6, 29.05], [5.27, 4.73, 27.58]], "relaxed_positions_A": [[3.55, 3.64, 7.48], [3.55, 0.15, 7.48], [2.8, 5.69, 8.11], [0.56, 1.9, 8.09], [5.17, 0.13, 8.45], [5.17, 3.66, 8.45], [4.97, 5.68, 8.44], [2.69, 1.9, 8.57], [1.57, 4.18, 9.41], [1.57, 7.18, 9.41], [4.28, 3.39, 10.11], [4.28, 0.39, 10.12], [0.15, 5.68, 10.73], [2.08, 1.9, 10.88], [2.63, 0.02, 11.08], [2.63, 3.77, 11.08], [3.18, 5.68, 11.21], [5.2, 1.89, 11.49], [1.07, 4.2, 12.22], [1.07, 7.16, 12.22], [3.69, 3.4, 12.75], [3.69, 0.39, 12.75], [2.55, 5.68, 13.51], [0.53, 1.89, 13.69], [0.0, 0.0, 13.86], [0.0, 3.79, 13.86], [4.76, 5.68, 14.03], [2.73, 1.89, 14.21], [1.6, 4.18, 14.96], [1.6, 7.19, 14.96], [4.24, 3.4, 15.52], [4.24, 0.39, 15.52], [0.09, 5.68, 16.28], [2.12, 1.89, 16.46], [2.64, 0.0, 16.62], [2.64, 3.79, 16.62], [3.17, 5.68, 16.79], [5.2, 1.89, 16.97], [1.05, 4.18, 17.73], [1.05, 7.19, 17.73], [3.69, 3.4, 18.28], [3.69, 0.39, 18.28], [2.55, 5.68, 19.04], [0.53, 1.89, 19.22], [0.0, 0.0, 19.39], [0.0, 3.79, 19.39], [4.76, 5.68, 19.55], [2.73, 1.89, 19.74], [1.6, 4.18, 20.49], [1.6, 7.19, 20.49], [4.22, 3.38, 21.06], [4.23, 0.37, 21.07], [0.08, 5.7, 21.75], [2.11, 1.88, 22.02], [2.65, 0.01, 22.2], [2.65, 3.78, 22.17], [3.17, 5.68, 22.36], [5.16, 1.85, 22.55], [0.99, 4.14, 23.11], [1.02, 7.18, 23.24], [3.66, 3.39, 23.91], [3.7, 0.4, 23.94], [2.57, 5.73, 24.62], [0.39, 1.88, 24.87], [0.11, 7.5, 24.93], [0.06, 3.87, 24.71], [4.72, 5.68, 25.24], [2.54, 1.96, 25.52], [1.59, 4.06, 25.77], [1.72, 7.36, 25.98], [5.17, 0.85, 48.54], [2.53, 3.1, 47.14], [2.53, 6.86, 47.04], [5.16, 2.7, 47.12], [5.17, 4.99, 45.55], [5.17, 1.16, 45.14], [2.53, 6.71, 43.5], [2.53, 2.92, 43.5], [5.17, 6.71, 43.5], [5.17, 1.03, 41.67], [5.17, 4.82, 41.67], [2.53, 2.92, 39.84], [2.53, 6.71, 39.84], [5.17, 2.92, 39.84], [5.17, 4.82, 38.02], [5.17, 1.03, 38.02], [2.53, 6.71, 36.19], [2.53, 2.92, 36.19], [5.17, 6.71, 36.19], [5.17, 1.03, 34.36], [5.17, 4.82, 34.36], [2.52, 2.88, 32.53], [2.51, 6.78, 32.56], [5.18, 2.95, 32.53], [5.11, 5.06, 30.94], [5.18, 1.21, 30.5], [2.47, 7.05, 28.66], [2.68, 2.96, 28.85], [5.14, 6.65, 29.05], [5.3, 4.79, 27.58]], "largest_force_eV_per_A": 0.075}, "notes_on_the_results": {"warnings": ["The slab of GdGaO₃ carries a field, by which its levels are put 0.20 eV lower at the interface than in its middle. The values are less sure for that.", "Sr₃BiN's bare levels, and so the dipole, are those of its partly filled plane, and may be far from a real surface's. So may the line-up, where the crystals hardly bond.", "The comparison with measurements had no search of the whole zone, and took every spin–orbit shift from r²SCAN, so it doesn't test how the edges of Sr₃BiN are found here."]}, "run_times": ["structure search with the learned potential PET-MAD and D3 (100 atoms): 236 s on 16 vCPUs (AMD EPYC).", "r²SCAN+rVV10 potentials and edges of a bulk crystal in our DFT code (20 atoms): 6 s on 16 vCPUs (AMD EPYC).", "HSE06 band edges of a bulk crystal in our DFT code (20 atoms): 21 s on 60 vCPUs (AMD EPYC).", "r²SCAN+rVV10 potentials and edges of a bulk crystal in our DFT code (5 atoms): 5 s on 16 vCPUs (AMD EPYC).", "HSE06 band edges of a bulk crystal in our DFT code (5 atoms): 6 s on 16 vCPUs (AMD EPYC).", "r²SCAN+rVV10 relaxation of a slab in our DFT code, 2 runs (70 to 100 atoms): 191 to 2,241 s each on 16 vCPUs (Intel Xeon).", "r²SCAN+rVV10 single point of a slab in our DFT code, 2 runs (70 to 100 atoms): 85 to 820 s each on 16 vCPUs (Intel Xeon).", "r²SCAN+rVV10 relaxation of a slab in our DFT code (30 atoms): 45 s on 16 vCPUs (Intel Xeon).", "r²SCAN+rVV10 single point of a slab in our DFT code (30 atoms): 20 s on 16 vCPUs (AMD EPYC).", "HSE06 band edges of GdGaO₃, at listed points and over the zone, in our DFT code (20 atoms): 14 s on 16 vCPUs (Intel Xeon).", "HSE06 band edges of Sr₃BiN, at listed points and over the zone, in our DFT code (5 atoms): 8 s on 16 vCPUs (AMD EPYC).", "HSE06 band edges of Sr₃BiN over the zone, without and with spin–orbit coupling, each started from r²SCAN, in our DFT code (5 atoms): 65 s on 16 vCPUs (Intel Xeon)."]}